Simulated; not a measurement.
{"title": "Ordered monolayers of R–OH (R = phenyl) on bare monoclinic ZrO₂(001)", "method": "Plane-wave PAW DFT in VASP 6.6.1, at 0 K with no vibrations. rev-vdW-DF2 relaxed the structures, and r²SCAN+rVV10, optB88-vdW and BEEF-vdW are single points on those. The three vdW-DFs use VASP's recommended PAW datasets at 500 eV, and r²SCAN+rVV10 harder ones at 600 eV. The single points have real-space projectors, a dipole correction and on a metal a finer mesh of k-points than the relaxations. Smearing is Gaussian, of 0.15 eV on a metal and otherwise 0.03, and energies are extrapolated to none. At each density, rigid molecules with extended chains were packed from random starts, the learned potential PET-MAD-S with D3 relaxed and varied the best of those, and DFT relaxed the lowest few. The free molecule is the lowest of up to four conformers, with its chain extended. A second search on the potential began from the lowest arrangements of the heads and their protons that it had found with ethyl tails.", "known_errors": "This kind of calculation missed our marks against measured monolayers, each of which was compared at its measured density, or else at the one with the lowest energy per molecule. For 33 layers the change of work function was off by 0.5 to 0.6 eV (69 to 87%, by the functional), mostly too negative, which is about as poor as guessing one value. Only 8 of those were measured from a clean face, and there rev-vdW-DF2 was off by 0.4 eV (56%). The tilts of 22 were off by 23° (109%), mostly too large. The thicknesses of 13 were off by 18%, and the densities of 18 by 19%, both mostly too small. The energies are unchecked. A second, harder search of 55 random layers found a packing over 0.1 eV lower for 3 of them, by up to 0.3 eV (16%). It moved their changes of work function, which depend strongly on the packing, by about 0.14 eV (12%) on average, and by up to 1.6 eV. Finer k-points moved 16 layers' energies by at most 0.02 eV (0.3% on average). The layer is a perfect crystal with at most three molecules in its cell, on a flat face. So small a cell can space the heads unevenly, which overstates a layer's crowding. A real layer has disordered chains, domains and pinholes, and may rebuild the face, as thiolates do on Cu, Ag and Au by binding adatoms. The search started from the stated form of the head, with acidic protons free to move, so another form may be lower. No barrier to forming the layer, or to its falling apart, was calculated. The energies leave out the entropy that a gas loses on binding, and any solvent, so they don't by themselves say which density forms. ", "face": {"name": "bare monoclinic ZrO₂(001)", "made": "The slab was cut from the bulk crystal, with 4 trilayers, of which the lowest is held. Its back is bare and relaxed. It keeps the lattice constants of r²SCAN+rVV10, and was relaxed again in each layer's own cell.", "reference": "In some cells the clean face takes another form, which in rev-vdW-DF2 lowers its energy by 0.14 eV per nm², and changes its work function by +0.34 eV. The energies and changes of work function all count from that form, whose gain per area and vacuum level are from runs in one such cell."}, "molecule": {"formula": "C₆H₆O", "smiles": "Oc1ccccc1", "R": "phenyl"}, "equation": "R–OH → RO* + H*", "notation": "* marks what is on the face, and a negative energy is downhill from the clean face and the gas. The H* is on one of the face's anions. A tilt is from the face's normal, and the thickness runs from the clean face's highest atom to each molecule's highest, both other than H, and is averaged over the cell's molecules. The change of work function is that of the vacuum level over the face, against that under the slab. It leaves out band bending.", "layers": [{"molecules_per_nm²": 3.73, "area_per_molecule_Å²": 26.8, "molecules_in_the_cell": 1, "k_points": "3×3", "energy_of_the_equation_per_molecule_eV": {"rev-vdW-DF2": -2.03, "r²SCAN+rVV10": -2.23, "optB88-vdW": -2.24, "BEEF-vdW": -1.54}, "energy_per_area_in_rev-vdW-DF2_eV_per_nm²": -7.6, "change_of_work_function_eV": {"rev-vdW-DF2": -1.08, "r²SCAN+rVV10": -1.05, "optB88-vdW": -1.08, "BEEF-vdW": -1.0}, "tilt_of_each_tail_degrees": [5], "thickness_Å": 4.5, "each_molecule's_bonds_to_the_face_Å": ["O–Zr 2.19, O–Zr 2.23"], "packings_relaxed_with_the_potential": 154, "DFT's_other_packings_above_it_eV_per_molecule": [0.05, 0.1]}, {"molecules_per_nm²": 2.48, "area_per_molecule_Å²": 40.2, "molecules_in_the_cell": 2, "k_points": "2×3", "energy_of_the_equation_per_molecule_eV": {"rev-vdW-DF2": -2.07, "r²SCAN+rVV10": -2.26, "optB88-vdW": -2.27, "BEEF-vdW": -1.64}, "energy_per_area_in_rev-vdW-DF2_eV_per_nm²": -5.1, "change_of_work_function_eV": {"rev-vdW-DF2": -0.89, "r²SCAN+rVV10": -0.87, "optB88-vdW": -0.9, "BEEF-vdW": -0.83}, "tilt_of_each_tail_degrees": [4, 6], "thickness_Å": 4.5, "each_molecule's_bonds_to_the_face_Å": ["O–Zr 2.15, O–Zr 2.27", "O–Zr 2.21, O–Zr 2.22"], "packings_relaxed_with_the_potential": 305, "DFT's_other_packings_above_it_eV_per_molecule": [0.03, 0.1]}], "between_the_densities": {"molecules_per_nm²_with_the_lowest_energy_per_molecule": {"rev-vdW-DF2": 2.48, "r²SCAN+rVV10": 2.48, "optB88-vdW": 2.48, "BEEF-vdW": 2.48}, "one_density_is_within_0.05_eV_of_the_lowest_in_every_method": true, "energy_of_each_added_molecule_eV": {"from 2.48 to 3.73 per nm²": {"rev-vdW-DF2": -1.9, "r²SCAN+rVV10": -2.2, "optB88-vdW": -2.2, "BEEF-vdW": -1.3}}, "note": "An added molecule's energy is a small difference between two layers, which magnifies their errors several times."}, "structure_of_one_layer": {"molecules_per_nm²": 3.73, "cell_Å": [[5.128, 0.0, 0.0], [0.0, 5.232, 0.0], [0.0, 0.0, 36.0]], "atoms_Å": ["O 4.07 3.73 1.00 held", "O 1.31 1.07 1.24 held", "Zr 2.83 5.00 1.90 held", "Zr 0.12 2.43 2.08 held", "O 1.55 3.73 2.69 held", "O 3.70 1.30 2.99 held", "O 3.97 4.00 3.59", "O 0.91 1.60 4.02", "Zr 2.52 2.83 4.50", "Zr 4.80 0.22 4.84", "O 1.27 4.21 5.32", "O 3.23 1.30 5.77", "O 3.66 3.86 6.19", "O 0.45 0.96 6.78", "Zr 2.12 4.99 7.14", "Zr 4.40 2.43 7.55", "O 0.90 3.59 7.99", "O 2.82 1.31 8.44", "O 3.25 3.98 8.80", "O -0.02 1.78 9.58", "Zr 1.75 2.80 9.90", "Zr 3.86 0.22 10.11", "O 0.58 4.48 10.68", "O 2.42 1.24 11.01", "O 3.07 3.84 11.37", "C 3.01 3.90 12.74", "C 3.86 4.78 13.43", "C 3.79 4.88 14.82", "C 2.88 4.10 15.54", "C 2.04 3.23 14.85", "C 2.09 3.12 13.46", "H 4.60 5.38 12.89", "H 4.46 5.57 15.34", "H 2.83 4.18 16.63", "H 1.32 2.61 15.40", "H 1.44 2.43 12.94", "H 1.23 5.17 11.00"]}, "run_times": ["rev-vdW-DF2 relaxation of a molecule in VASP, with the learned potential PET-MAD-S choosing the steps (13 atoms): 161 s on 32 vCPUs (AMD EPYC).", "single points of a molecule in VASP, in rev-vdW-DF2, optB88-vdW, BEEF-vdW (13 atoms): 359 s on 32 vCPUs (AMD EPYC).", "single points of a molecule in VASP, in r²SCAN+rVV10 (13 atoms): 249 s on 32 vCPUs (AMD EPYC).", "search over packings with the learned potential PET-MAD-S and D3, 6 runs (33 to 37 atoms): 126 to 183 s each on 16 vCPUs (AMD EPYC, Intel Xeon).", "rev-vdW-DF2 relaxation in VASP, with the learned potential PET-MAD-S choosing the steps, 5 runs (24 to 37 atoms): 270 to 609 s each on 16 vCPUs (AMD EPYC, Intel Xeon).", "single points in VASP, in rev-vdW-DF2, optB88-vdW, BEEF-vdW, 2 runs (24 to 37 atoms): 388 to 408 s each on 16 vCPUs (AMD EPYC).", "single points in VASP, in r²SCAN+rVV10, 4 runs (24 to 98 atoms): 184 to 1,877 s each on 32 vCPUs (AMD EPYC, Intel Xeon).", "single points in VASP, in rev-vdW-DF2, with spin (37 atoms): 188 s on 16 vCPUs (Intel Xeon).", "search over packings with the learned potential PET-MAD-S and D3, 6 runs (90 to 98 atoms): 460 to 743 s each on 32 vCPUs (AMD EPYC, Intel Xeon).", "rev-vdW-DF2 relaxation in VASP, with the learned potential PET-MAD-S choosing the steps, 5 runs (72 to 98 atoms): 754 to 1,972 s each on 32 vCPUs (AMD EPYC, Intel Xeon).", "single points in VASP, in rev-vdW-DF2, optB88-vdW, BEEF-vdW, 2 runs (72 to 98 atoms): 792 to 980 s each on 32 vCPUs (AMD EPYC).", "single points in VASP, in rev-vdW-DF2, with spin (98 atoms): 905 s on 32 vCPUs (AMD EPYC)."]}